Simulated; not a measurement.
{"formula": "PoBr", "space_group": "C2/m", "property": "band gap", "method": {"name": "HSE06, without phonons or spin–orbit coupling, but for the values that name the coupling", "program": "dft", "known_error": "We have no test against measurement on compounds of Po or At, and in our tests on 56 of Tl, Pb or Bi, HSE06 without spin–orbit coupling missed the measured gap by 0.5 eV on average, and was usually too wide."}, "notes": ["The change that spin–orbit coupling makes to the gap is from HSE06 made self-consistent with it.", "In our tests on 16 gaps under 4 eV, HSE06 with the coupling was 0.2 eV narrower than measured on average, and it can be 1 eV narrower in an ionic crystal.", "Coordinates of k are in the reciprocal axes of the conventional cell.", "The remaining notes are on the crystal's structure and ground state.", "Nearly all the compounds of Po from which the hull is built are copies of like elements' compounds, so a missing competing phase is likelier than usual.", "The ground state's two gaps alone don't show whether spin–orbit coupling has inverted the bands."], "caution": "Some of these results are doubtful; see the notes after them.", "structure": {"cell": {"a": 14.548, "b": 4.265, "c": 11.089, "beta": 126.48}, "sites": [["Po", "4i", 0.0745, 0, 0.344], ["Po", "4i", 0.298, 0, 0.7002], ["Br", "4i", 0.1083, 0, 0.9459], ["Br", "4i", 0.3586, 0, 0.3171]], "relaxed_in": "r²SCAN+rVV10", "starting_structure": "a guess, made by putting other elements into another crystal's structure, with its cell estimated from like compounds, by learned potentials and a fit to DFT's volumes"}, "values": {"band_gap_eV": 1.0, "gap_type": "indirect", "valence_top_at": "zone-boundary point k = (0, 0, 0.5)", "conduction_bottom_at": "zone-boundary point k = (1, 0, 0)", "least_direct_gap_eV": 1.14, "least_direct_gap_at": "zone-boundary point k = (1, 0, 0)", "band_gap_with_spin_orbit_eV": 0.67, "gap_type_with_spin_orbit": "direct, or nearly so", "least_direct_gap_with_spin_orbit_eV": 0.67}, "ground_state": {"method": "r²SCAN+rVV10", "program": "dft", "energy_above_hull_meV_per_atom": 18, "band_gap_eV": 0.62, "band_gap_with_spin_orbit_eV": 0.47, "magnetic_order": "none"}, "notes_on_the_results": {"notes": ["In so narrow a gap the coupling may have inverted the bands, which this calculation doesn't check."]}, "run_times": {"this_property": ["HSE06 single point with band energies, 3 runs (8 atoms, bands at 4 k-points): from 12 s (24 k-points) to 35 s (40 k-points) on 16 vCPUs, summing to 70 s.", "HSE06+SOC single point with band energies (8 atoms, 40 k-points, bands at 2 k-points): 8.1 min on 32 vCPUs (Intel Xeon).", "Together these used 4.6 vCPU-hours."]}}